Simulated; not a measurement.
{"formula": "Ti4IrBi2", "space_group": "I4/mcm", "property": "altermagnetism and spin splitting", "method": {"name": "r²SCAN", "program": "dft", "known_error": "Its classing of a given order agreed with a second analysis for all 137 antiferromagnets in our tests, so it is as sure as the calculated order and structure."}, "notes": ["The values leave out spin–orbit coupling.", "The remaining notes are on the crystal's structure and ground state.", "r²SCAN can give a metal moments that are too large, or that the real one lacks, and can choose the wrong order."], "caution": "The crystal's structure or ground state is in some doubt; see the notes after the results.", "values": {"is_altermagnet": false, "largest_spin_moment_within_a_sphere_μB": 0.57, "best_other_order_less_best_altermagnet_meV_per_magnetic_atom": -13}, "structure": {"cell": {"a": 10.585, "c": 5.13}, "sites": [["Ti", "16k", 0.0839, 0.2009, 0], ["Ir", "4a", 0, 0, 0.25], ["Bi", "8h", 0.1415, 0.6415, 0]], "relaxed_in": "r²SCAN", "starting_structure": "a guess, made by putting other elements into another crystal's structure, and relaxing or resizing it with learned potentials"}, "ground_state": {"method": "r²SCAN", "program": "dft", "energy_above_hull_meV_per_atom": 0, "magnetic_order": "antiferromagnetic"}, "notes_on_the_results": {"notes": ["In the calculated order, spins are parallel out to 3.12 Å, and opposed in all of the Ti–Ti pairs at 4.47 Å and in all at 4.61 Å. That leaves out the Ti atoms with smaller moments. The real crystal's pattern can be another.", "It isn't an altermagnet, since an inversion takes one spin's atoms to the other's, which makes the two spins' bands the same at every k-point. Of the orders that were searched, the best altermagnet lies 13 meV per magnetic atom higher.", "The remaining notes are on the crystal's structure and ground state.", "In its magnetic order, a distortion shifts atoms by up to 0.02 Å, which is averaged out in the structure that is given."]}}